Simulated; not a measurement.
{"series": "Core-level shifts of the host's atoms around a guest on a site of Al next to an interstitial H in wurtzite AlN", "what_changes": "the guest and the charge, and with them at times the shape or the kind of site", "about": "These values are gathered from the members' own records, and the series may have further members that aren't given here. A pair of members is compared in the methods that have both. The methods disagree on it if two put it in opposite orders, each by more than any stated margin, and it's otherwise too close to tell if one is within that margin. Signs are counted likewise. A percentage is null where the mean size is within the margin. Agreement between methods doesn't show that they're right.", "quantities": [{"quantity": "the N 1s shift of any N that is bonded to H, or else of the defect's own N, or else of the one whose bonds it changes most, or if our count of bonds finds none, of the one within 5.5 Å that has the largest initial-state shift, against its own site in the perfect crystal (or, if it's on none, the mean of the sites), in eV", "methods_and_checks": ["Each is a ΔSCF shift in VASP, with a whole core hole, on r²SCAN's structure in a cell of 160 sites, and is positive for a higher binding energy. A small v is a vacancy. This method missed its lab check: r²SCAN's shifts of hosts' atoms were a mean 56% off those measured for the same bonds at surfaces, at interfaces and in films, mostly too large at charged defects and too small at neutral ones, and its shifts of guests were 89% off. That of Si–H in silicon had the wrong sign, and no metal's line was checked."], "members": [{"member": "B_Al–H_i(+1)", "note": "The N is on or near a site of its own, 1.0 Å from the nearest part of the defect, and has 1 H at 1.01 Å and 3 Al at 1.88 to 1.90 Å.", "r²SCAN": 1.31, "HSE06": 1.28, "PBEsol": 1.18}, {"member": "B_Al–H_i(-1)", "note": "The N is on or near a site of its own, 1.6 Å from the nearest part of the defect, and has 1 B at 1.63 Å and 3 Al at 1.90 to 1.92 Å.", "r²SCAN": -0.28, "HSE06": -0.27, "PBEsol": -0.25}, {"member": "Be_Al–H_i(0)", "note": "The N is on or near a site of its own, 1.0 Å from the nearest part of the defect, and has 1 H at 1.02 Å and 3 Al at 1.89 Å.", "r²SCAN": 1.0, "HSE06": 0.96, "PBEsol": 0.87}, {"member": "Ca_Al–H_i(0)", "note": "The N is on or near a site of its own, 1.0 Å from the nearest part of the defect, and has 1 H at 1.02 Å, 3 Al at 1.93 to 1.94 Å and 1 Ca at 2.23 Å. Another N shifts the other way, by -1.00 eV in r²SCAN.", "r²SCAN": 1.31, "HSE06": 1.3, "PBEsol": 1.19}, {"member": "Ga_Al–H_i(+1)", "note": "The N is on or near a site of its own, 1.0 Å from the nearest part of the defect, and has 1 H at 1.01 Å, 2 Al at 1.89 Å and 1 Ga at 1.95 Å.", "r²SCAN": 1.61, "HSE06": 1.6, "PBEsol": 1.49}, {"member": "Ga_Al–H_i(-1)", "note": "The N is on or near a site of its own, 1.9 Å from the nearest part of the defect, and has 3 Al at 1.85 to 1.92 Å and 1 Ga at 1.94 Å.", "r²SCAN": -0.61, "HSE06": -0.6, "PBEsol": -0.56}, {"member": "Ge_Al–H_i(0)", "note": "The N is on or near a site of its own, 1.9 Å from the nearest part of the defect, and has 3 Al at 1.87 to 1.95 Å and 1 Ge at 1.90 Å. Another N's initial-state shift in r²SCAN is the other way, -0.34 eV against this one's +0.42.", "r²SCAN": 0.2, "HSE06": 0.23, "PBEsol": 0.21}, {"member": "Hf_Al–H_i(0)", "note": "The N is on or near a site of its own, 2.0 Å from the nearest part of the defect, and has 3 Al at 1.86 to 1.92 Å and 1 Hf at 2.04 Å. Another N shifts the other way, by +0.31 eV in r²SCAN.", "r²SCAN": -0.21, "HSE06": -0.19, "PBEsol": -0.18}, {"member": "Li_Al–H_i(-1)", "note": "The N is on or near a site of its own, 1.0 Å from the nearest part of the defect, and has 1 H at 1.02 Å and 3 Al at 1.89 Å. Another N's initial-state shift in r²SCAN is the other way, -1.53 eV against this one's +0.25.", "r²SCAN": 0.64, "HSE06": 0.6, "PBEsol": 0.52}, {"member": "Mg_Al–H_i(0)", "note": "The N is on or near a site of its own, 1.0 Å from the nearest part of the defect, and has 1 H at 1.03 Å, 3 Al at 1.95 to 1.96 Å and 1 Mg at 2.13 Å.", "r²SCAN": 1.58, "HSE06": 1.55, "PBEsol": 1.42}, {"member": "Sc_Al–H_i(+1)", "note": "The N is on or near a site of its own, 1.0 Å from the nearest part of the defect, and has 1 H at 1.03 Å, 3 Al at 1.96 to 1.99 Å and 1 Sc at 2.13 Å.", "r²SCAN": 2.14, "HSE06": 2.15, "PBEsol": 1.99}, {"member": "Sc_Al–H_i(-1)", "note": "The N is on or near a site of its own, 2.1 Å from the nearest part of the defect, and has 3 Al at 1.83 to 1.88 Å and 1 Sc at 2.07 Å.", "r²SCAN": -1.22, "HSE06": -1.22, "PBEsol": -1.15}, {"member": "Ti_Al–H_i(0)", "note": "The N is on or near a site of its own, 1.9 Å from the nearest part of the defect, and has 3 Al at 1.87 to 1.92 Å and 1 Ti at 1.94 Å.", "r²SCAN": -0.1, "HSE06": -0.07, "PBEsol": -0.08}, {"member": "Y_Al–H_i(+1)", "note": "The N is on or near a site of its own, 1.0 Å from the nearest part of the defect, and has 1 H at 1.02 Å, 3 Al at 1.95 to 1.98 Å and 1 Y at 2.21 Å.", "r²SCAN": 1.97, "HSE06": 1.97, "PBEsol": 1.83}, {"member": "Y_Al–H_i(-1)", "note": "The N is on or near a site of its own, 2.2 Å from the nearest part of the defect, and has 3 Al at 1.82 to 1.88 Å and 1 Y at 2.18 Å.", "r²SCAN": -1.36, "HSE06": -1.35, "PBEsol": -1.27}, {"member": "Zn_Al–H_i(0)", "note": "The N is on or near a site of its own, 1.0 Å from the nearest part of the defect, and has 1 H at 1.02 Å and 3 Al at 1.89 Å.", "r²SCAN": 1.08, "HSE06": 1.1, "PBEsol": 0.94}, {"member": "Zr_Al–H_i(0)", "note": "The N is on or near a site of its own, 2.1 Å from the nearest part of the defect, and has 3 Al at 1.86 to 1.91 Å and 1 Zr at 2.05 Å. Another N shifts the other way, by +0.35 eV in r²SCAN.", "r²SCAN": -0.25, "HSE06": -0.24, "PBEsol": -0.22}], "agreement": {"margin": 0.1, "all methods": {"on_each_member's_sign": {"agree": 16, "disagree": 0, "too_close_to_tell": 1}, "on_each_pair's_order": {"agree": 129, "disagree": 0, "too_close_to_tell": 7}}, "HSE06 against r²SCAN": {"on_each_member's_sign": {"agree": 16, "disagree": 0, "too_close_to_tell": 1}, "on_each_pair's_order": {"agree": 130, "disagree": 0, "too_close_to_tell": 6}, "mean_difference": -0.000588, "mean_absolute_difference_as_percent_of_the_mean_size": 1.8, "mean_absolute_difference_in_changes_between_members_as_percent_of_their_mean_size": 2.0}, "PBEsol against r²SCAN": {"on_each_member's_sign": {"agree": 16, "disagree": 0, "too_close_to_tell": 1}, "on_each_pair's_order": {"agree": 129, "disagree": 0, "too_close_to_tell": 7}, "mean_difference": -0.0518, "mean_absolute_difference_as_percent_of_the_mean_size": 9.1, "mean_absolute_difference_in_changes_between_members_as_percent_of_their_mean_size": 8.1}}}, {"quantity": "the Al 2p shift of the defect's own Al, or else of the one whose bonds it changes most, or if our count of bonds finds none, of the one within 5.5 Å that has the largest initial-state shift, against its own site in the perfect crystal (or, if it's on none, the mean of the sites), in eV", "methods_and_checks": ["Each is a ΔSCF shift in VASP, with a whole core hole, on r²SCAN's structure in a cell of 160 sites, and is positive for a higher binding energy. A small v is a vacancy. This method missed its lab check: r²SCAN's shifts of hosts' atoms were a mean 56% off those measured for the same bonds at surfaces, at interfaces and in films, mostly too large at charged defects and too small at neutral ones, and its shifts of guests were 89% off. That of Si–H in silicon had the wrong sign, and no metal's line was checked. In our tests on a few gas molecules, the frozen core of this PAW file for Al put two Al 2p shifts a mean 0.15 eV (12%) off all-electron ΔSCF's in PySCF."], "members": [{"member": "B_Al–H_i(-1)", "note": "The Al is on or near a site of its own, 1.8 Å from the nearest part of the defect, and has 1 H at 1.83 Å, 4 N at 1.90 to 1.92 Å and 1 B at 2.47 Å.", "r²SCAN": -0.42, "HSE06": -0.42, "PBEsol": -0.43}, {"member": "Ga_Al–H_i(+1)", "note": "The Al is on or near a site of its own, 2.0 Å from the nearest part of the defect, and has 4 N at 1.83 to 2.09 Å and 3 Al at 2.58 to 2.59 Å.", "r²SCAN": 0.91, "HSE06": 0.94, "PBEsol": 0.87}, {"member": "Ga_Al–H_i(-1)", "note": "The Al is on or near a site of its own, 1.7 Å from the nearest part of the defect, and has 1 H at 1.75 Å and 4 N at 1.91 to 1.98 Å.", "r²SCAN": -0.72, "HSE06": -0.72, "PBEsol": -0.72}, {"member": "Ge_Al–H_i(0)", "note": "The Al is on or near a site of its own, 1.8 Å from the nearest part of the defect, and has 1 H at 1.80 Å and 4 N at 1.90 to 1.95 Å.", "r²SCAN": -0.03, "HSE06": -0.02, "PBEsol": -0.05}, {"member": "Li_Al–H_i(-1)", "note": "The Al is on or near a site of its own, 2.6 Å from the nearest part of the defect, and has 4 N at 1.84 to 1.92 Å and 1 Li at 2.57 Å.", "r²SCAN": -0.72, "HSE06": -0.72, "PBEsol": -0.69}, {"member": "Sc_Al–H_i(+1)", "note": "The Al is on or near a site of its own, 2.0 Å from the nearest part of the defect, and has 4 N at 1.85 to 1.96 Å. It was chosen for its initial-state shift.", "r²SCAN": 0.87, "HSE06": 0.89, "PBEsol": 0.83}, {"member": "Sc_Al–H_i(-1)", "note": "The Al is on or near a site of its own, 1.8 Å from the nearest part of the defect, and has 1 H at 1.78 Å and 4 N at 1.88 to 1.96 Å.", "r²SCAN": -0.75, "HSE06": -0.74, "PBEsol": -0.74}, {"member": "Y_Al–H_i(+1)", "note": "The Al is on or near a site of its own, 2.1 Å from the nearest part of the defect, and has 4 N at 1.85 to 1.98 Å. It was chosen for its initial-state shift.", "r²SCAN": 0.86, "HSE06": 0.88, "PBEsol": 0.81}, {"member": "Y_Al–H_i(-1)", "note": "The Al is on or near a site of its own, 1.8 Å from the nearest part of the defect, and has 1 H at 1.76 Å and 4 N at 1.88 to 1.96 Å.", "r²SCAN": -0.81, "HSE06": -0.81, "PBEsol": -0.8}], "agreement": {"margin": 0.1, "all methods": {"on_each_member's_sign": {"agree": 8, "disagree": 0, "too_close_to_tell": 1}, "on_each_pair's_order": {"agree": 27, "disagree": 0, "too_close_to_tell": 9}}, "HSE06 against r²SCAN": {"on_each_member's_sign": {"agree": 8, "disagree": 0, "too_close_to_tell": 1}, "on_each_pair's_order": {"agree": 27, "disagree": 0, "too_close_to_tell": 9}, "mean_difference": 0.01, "mean_absolute_difference_as_percent_of_the_mean_size": 1.5, "mean_absolute_difference_in_changes_between_members_as_percent_of_their_mean_size": 1.5}, "PBEsol against r²SCAN": {"on_each_member's_sign": {"agree": 8, "disagree": 0, "too_close_to_tell": 1}, "on_each_pair's_order": {"agree": 27, "disagree": 0, "too_close_to_tell": 9}, "mean_difference": -0.0122, "mean_absolute_difference_as_percent_of_the_mean_size": 3.4, "mean_absolute_difference_in_changes_between_members_as_percent_of_their_mean_size": 3.8}}}]}